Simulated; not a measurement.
{"series": "Adsorption of C4F6 on monoclinic HfO₂(-111)", "what_changes": "how the surface is ended", "about": "These values are gathered from the members' own records, and the series may have further members that aren't given here. A pair of members is compared in the methods that have both. The methods disagree on it if two put it in opposite orders, each by more than any stated margin, and it's otherwise too close to tell if one is within that margin. Signs are counted likewise. A percentage is null where the mean size is within the margin. Agreement between methods doesn't show that they're right.", "quantities": [{"quantity": "adsorption energy, in eV", "methods_and_checks": ["Plane-wave PAW DFT, with one adsorbate in a periodic slab's cell. A learned potential proposed the poses, r²SCAN+rVV10 relaxed the best, and the other functionals took its lowest structure, which they relaxed again on metals and left as it was elsewhere, so another form may be lower in them. Each value is for the lowest structure found in which the adsorbate stays whole, counted from the clean slab and the free adsorbate, and is negative for binding. A member that reacted in every start, or in effect in its lowest structure, is missing. Reactions weren't searched for and no barrier was calculated, so a member with no remark on a lower product may be only metastable too. Members can also differ in their cell, as each one's coverage shows, and unlike surfaces in their slab's thickness and in how fully they're ended."], "members": [{"member": "bare monoclinic HfO₂(-111)", "note": "0.8 per nm²; C bonded to the surface's Hf at 2.39 Å; the search also met a lower product of a reaction, at -2.99 eV in r²SCAN+rVV10; its class is unchecked against measurements", "r²SCAN+rVV10": -2.05, "rev-vdW-DF2": -1.53, "RPBE-D3": -1.08, "HSE06-D3": -1.85, "ωB97M-V": -2.19}, {"member": "chlorinated monoclinic HfO₂(-111), with 2.3 terminal Cl and 6.9 bridging Cl per nm²", "note": "0.8 per nm²; no bond to the surface; its class is unchecked against measurements", "r²SCAN+rVV10": -0.47, "rev-vdW-DF2": -0.36, "RPBE-D3": -0.31, "HSE06-D3": -0.43, "ωB97M-V": -0.49}, {"member": "fluorinated monoclinic HfO₂(-111), with 18.3 F per nm²", "note": "0.8 per nm²; F bonded to the surface's Hf at 2.71 Å; counted from a metastable form of the clean slab; its class is unchecked against measurements", "r²SCAN+rVV10": -0.65, "rev-vdW-DF2": -0.4, "RPBE-D3": -0.2, "HSE06-D3": -0.51, "ωB97M-V": -0.65}, {"member": "hydroxylated monoclinic HfO₂(-111), with 2.3 terminal OH and 2.3 bridging OH per nm²", "note": "0.8 per nm²; C bonded to the surface's Hf at 2.37 Å, hydrogen-bonded, with 1 O–H bond of the slab opened; its class is unchecked against measurements", "r²SCAN+rVV10": -1.16, "rev-vdW-DF2": -0.75, "RPBE-D3": -0.37, "HSE06-D3": -1.04, "ωB97M-V": -1.22}, {"member": "hydroxylated monoclinic HfO₂(-111), with 2.3 terminal OH, 2.3 bridging OH and 2.3 H₂O per nm²", "note": "0.8 per nm²; F bonded to the surface's Hf at 2.61 Å; the search also met a lower product of a reaction, at -2.47 eV in r²SCAN+rVV10; its class is unchecked against measurements", "r²SCAN+rVV10": -0.76, "rev-vdW-DF2": -0.49, "RPBE-D3": -0.38, "HSE06-D3": -0.6, "ωB97M-V": -0.73}], "agreement": {"margin": 0.05, "all methods": {"on_each_member's_sign": {"agree": 5, "disagree": 0}, "on_each_pair's_order": {"agree": 8, "disagree": 1, "too_close_to_tell": 1}}, "rev-vdW-DF2 against r²SCAN+rVV10": {"on_each_member's_sign": {"agree": 5, "disagree": 0}, "on_each_pair's_order": {"agree": 9, "disagree": 0, "too_close_to_tell": 1}, "mean_difference": 0.312, "mean_absolute_difference_as_percent_of_the_mean_size": 30.6, "mean_absolute_difference_in_changes_between_members_as_percent_of_their_mean_size": 26.7}, "RPBE-D3 against r²SCAN+rVV10": {"on_each_member's_sign": {"agree": 5, "disagree": 0}, "on_each_pair's_order": {"agree": 8, "disagree": 1, "too_close_to_tell": 1}, "mean_difference": 0.55, "mean_absolute_difference_as_percent_of_the_mean_size": 54.0, "mean_absolute_difference_in_changes_between_members_as_percent_of_their_mean_size": 55.3}, "HSE06-D3 against r²SCAN+rVV10": {"on_each_member's_sign": {"agree": 5, "disagree": 0}, "on_each_pair's_order": {"agree": 10, "disagree": 0}, "mean_difference": 0.132, "mean_absolute_difference_as_percent_of_the_mean_size": 13.0, "mean_absolute_difference_in_changes_between_members_as_percent_of_their_mean_size": 9.8}, "ωB97M-V against r²SCAN+rVV10": {"on_each_member's_sign": {"agree": 5, "disagree": 0}, "on_each_pair's_order": {"agree": 10, "disagree": 0}, "mean_difference": -0.038, "mean_absolute_difference_as_percent_of_the_mean_size": 4.9, "mean_absolute_difference_in_changes_between_members_as_percent_of_their_mean_size": 10.9}}}]}